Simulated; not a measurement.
{"series": "Reactions of Co(CH2CHCH2)(CO)2 in the gas: oxidative addition", "what_changes": "the other molecule", "about": "These values are gathered from the members' own records, and the series may have further members that aren't given here. A pair of members is compared in the methods that have both. The methods disagree on it if two put it in opposite orders, each by more than any stated margin, and it's otherwise too close to tell if one is within that margin. Signs are counted likewise. A percentage is null where the mean size is within the margin. Agreement between methods doesn't show that they're right.", "quantities": [{"quantity": "the reaction's enthalpy at 298 K, in kJ/mol", "methods_and_checks": ["Single points in def2-TZVPD in PySCF, on ωB97X-D3(BJ) structures (or in a few cases ωB97X-V's) that the learned potential OrbMol-v2 proposed, with harmonic thermal terms. Each is one reaction of free molecules in the gas, which was listed by rule, and the pair may react faster in another way. Against measurements on small molecules, ωB97M-V missed three of our five marks. Its reaction enthalpies are off by 7 kJ/mol on average (8%) in 27 cases with no transition metal, which passed, and by 20 (24%) in 14 with one, which missed. Its 16 rates of abstraction are off threefold on average, which passed. Its 12 other rates are off twentyfold, and their changes between like cases by 106%, which missed. The worst are its only two of transition metals: Ti(NMe2)4 with NH3 is ten million times too slow, for no known reason, and Fe(CO)4 with H2, which changes spin, 20,000 times too fast. Its 20 activation energies are off by 7 kJ/mol (42%), which missed. In that order CCSD(T), which lacks that Ti case, is off by 6%, 16%, elevenfold, eightfold and 21%. Four more cases have no calculated rate. Nearly all the rates are of silanes and germanes, and none is of Mo, W, Ru, Rh or Ir, nor of an exchange between centres, a silylation, an addition to an oxo or a transfer of O."], "members": [{"member": "Co(CH2CHCH2)(CO)2 + CH3CH2I → Co(CH2CHCH2)(C2H5)I(CO)2", "note": "Its own record has doubts.", "ωB97M-V": -48.2, "PW6B95-D3(BJ)": -39.5, "PBE0-D3(BJ)": -39.5, "r²SCAN-D4": -53.0}, {"member": "Co(CH2CHCH2)(CO)2 + CH3OH → CoH(CH2CHCH2)(CH3O)(CO)2", "note": "Its own record has doubts.", "ωB97M-V": 55.3, "PW6B95-D3(BJ)": 72.4, "PBE0-D3(BJ)": 73.3, "r²SCAN-D4": 46.3}, {"member": "Co(CH2CHCH2)(CO)2 + CH4 → CoH(CH2CHCH2)(CH3)(CO)2", "note": "Its own record has doubts.", "ωB97M-V": 106.2, "PW6B95-D3(BJ)": 123.2, "PBE0-D3(BJ)": 113.3, "r²SCAN-D4": 97.5}, {"member": "Co(CH2CHCH2)(CO)2 + H2 → CoH2(CH2CHCH2)(CO)2", "note": "Its own record has doubts.", "ωB97M-V": 24.1, "PW6B95-D3(BJ)": 43.6, "PBE0-D3(BJ)": 29.9, "r²SCAN-D4": 14.7}, {"member": "Co(CH2CHCH2)(CO)2 + H2O → CoH(CH2CHCH2)(OH)(CO)2", "note": "Its own record has doubts.", "ωB97M-V": 65.1, "PW6B95-D3(BJ)": 81.1, "PBE0-D3(BJ)": 83.4, "r²SCAN-D4": 58.1}, {"member": "Co(CH2CHCH2)(CO)2 + HCl → CoH(CH2CHCH2)Cl(CO)2", "note": "Its own record has doubts.", "ωB97M-V": -45.9, "PW6B95-D3(BJ)": -30.2, "PBE0-D3(BJ)": -30.2, "r²SCAN-D4": -42.0}, {"member": "Co(CH2CHCH2)(CO)2 + HI → CoH(CH2CHCH2)I(CO)2", "note": "Its own record has doubts.", "ωB97M-V": -74.1, "PW6B95-D3(BJ)": -63.5, "PBE0-D3(BJ)": -67.4, "r²SCAN-D4": -73.6}, {"member": "Co(CH2CHCH2)(CO)2 + N2H4 → Co(CH2CHCH2)(NH2)2(CO)2", "note": "Its own record has doubts.", "ωB97M-V": -4.2, "PW6B95-D3(BJ)": 8.5, "PBE0-D3(BJ)": 15.1, "r²SCAN-D4": -18.0}, {"member": "Co(CH2CHCH2)(CO)2 + NH3 → CoH(CH2CHCH2)(NH2)(CO)2", "note": "Its own record has doubts.", "ωB97M-V": 94.6, "PW6B95-D3(BJ)": 108.8, "PBE0-D3(BJ)": 104.8, "r²SCAN-D4": 82.4}, {"member": "Co(CH2CHCH2)(CO)2 + Si2H6 → Co(CH2CHCH2)(SiH3)2(CO)2", "note": "Its own record has doubts.", "ωB97M-V": -67.6, "PW6B95-D3(BJ)": -53.8, "PBE0-D3(BJ)": -61.0, "r²SCAN-D4": -73.8}, {"member": "Co(CH2CHCH2)(CO)2 + SiH2Cl2 → Co(CH2CHCH2)(SiH2Cl)Cl(CO)2", "note": "Its own record has doubts.", "ωB97M-V": 5.0, "PW6B95-D3(BJ)": 14.2, "PBE0-D3(BJ)": 10.3, "r²SCAN-D4": -0.1}, {"member": "Co(CH2CHCH2)(CO)2 + SiH2Cl2 → CoH(CH2CHCH2)(SiHCl2)(CO)2", "note": "Its own record has doubts.", "ωB97M-V": -54.9, "PW6B95-D3(BJ)": -38.5, "PBE0-D3(BJ)": -51.1, "r²SCAN-D4": -60.3}, {"member": "Co(CH2CHCH2)(CO)2 + SiH4 → CoH(CH2CHCH2)(SiH3)(CO)2", "note": "Its own record has doubts.", "ωB97M-V": -29.8, "PW6B95-D3(BJ)": -17.1, "PBE0-D3(BJ)": -31.1, "r²SCAN-D4": -43.5}], "agreement": {"margin": 4.0, "all methods": {"on_each_member's_sign": {"agree": 11, "disagree": 1, "too_close_to_tell": 1}, "on_each_pair's_order": {"agree": 73, "disagree": 1, "too_close_to_tell": 4}}, "PW6B95-D3(BJ) against ωB97M-V": {"on_each_member's_sign": {"agree": 12, "disagree": 1}, "on_each_pair's_order": {"agree": 76, "disagree": 0, "too_close_to_tell": 2}, "mean_difference": 14.1, "mean_absolute_difference_as_percent_of_the_mean_size": 27.2, "mean_absolute_difference_in_changes_between_members_as_percent_of_their_mean_size": 5.2}, "PBE0-D3(BJ) against ωB97M-V": {"on_each_member's_sign": {"agree": 12, "disagree": 1}, "on_each_pair's_order": {"agree": 75, "disagree": 1, "too_close_to_tell": 2}, "mean_difference": 9.55, "mean_absolute_difference_as_percent_of_the_mean_size": 18.8, "mean_absolute_difference_in_changes_between_members_as_percent_of_their_mean_size": 10.0}, "r²SCAN-D4 against ωB97M-V": {"on_each_member's_sign": {"agree": 12, "disagree": 0, "too_close_to_tell": 1}, "on_each_pair's_order": {"agree": 75, "disagree": 0, "too_close_to_tell": 3}, "mean_difference": -6.99, "mean_absolute_difference_as_percent_of_the_mean_size": 14.8, "mean_absolute_difference_in_changes_between_members_as_percent_of_their_mean_size": 8.0}}}, {"quantity": "the enthalpy of the fastest path's highest saddle over the free reactants at 298 K, in kJ/mol", "methods_and_checks": ["Single points in def2-TZVPD in PySCF, on ωB97X-D3(BJ) structures (or in a few cases ωB97X-V's) that the learned potential OrbMol-v2 proposed, with harmonic thermal terms. Each is one reaction of free molecules in the gas, which was listed by rule, and the pair may react faster in another way. Against measurements on small molecules, ωB97M-V missed three of our five marks. Its reaction enthalpies are off by 7 kJ/mol on average (8%) in 27 cases with no transition metal, which passed, and by 20 (24%) in 14 with one, which missed. Its 16 rates of abstraction are off threefold on average, which passed. Its 12 other rates are off twentyfold, and their changes between like cases by 106%, which missed. The worst are its only two of transition metals: Ti(NMe2)4 with NH3 is ten million times too slow, for no known reason, and Fe(CO)4 with H2, which changes spin, 20,000 times too fast. Its 20 activation energies are off by 7 kJ/mol (42%), which missed. In that order CCSD(T), which lacks that Ti case, is off by 6%, 16%, elevenfold, eightfold and 21%. Four more cases have no calculated rate. Nearly all the rates are of silanes and germanes, and none is of Mo, W, Ru, Rh or Ir, nor of an exchange between centres, a silylation, an addition to an oxo or a transfer of O."], "members": [{"member": "Co(CH2CHCH2)(CO)2 + CH3CH2I → Co(CH2CHCH2)(C2H5)I(CO)2", "note": "Its own record has doubts.", "ωB97M-V": 119.6, "PW6B95-D3(BJ)": 111.8, "PBE0-D3(BJ)": 111.0, "r²SCAN-D4": 86.4}, {"member": "Co(CH2CHCH2)(CO)2 + CH3OH → CoH(CH2CHCH2)(CH3O)(CO)2", "note": "Its own record has doubts.", "ωB97M-V": 128.0, "PW6B95-D3(BJ)": 139.4, "PBE0-D3(BJ)": 134.1, "r²SCAN-D4": 96.1}, {"member": "Co(CH2CHCH2)(CO)2 + CH4 → CoH(CH2CHCH2)(CH3)(CO)2", "note": "Its own record has doubts.", "ωB97M-V": 120.2, "PW6B95-D3(BJ)": 136.8, "PBE0-D3(BJ)": 124.4, "r²SCAN-D4": 104.9}, {"member": "Co(CH2CHCH2)(CO)2 + H2 → CoH2(CH2CHCH2)(CO)2", "note": "Its own record has doubts.", "ωB97M-V": 22.8, "PW6B95-D3(BJ)": 42.2, "PBE0-D3(BJ)": 27.7, "r²SCAN-D4": 11.2}, {"member": "Co(CH2CHCH2)(CO)2 + H2O → CoH(CH2CHCH2)(OH)(CO)2", "note": "Its own record has doubts.", "ωB97M-V": 145.1, "PW6B95-D3(BJ)": 158.0, "PBE0-D3(BJ)": 154.6, "r²SCAN-D4": 123.8}, {"member": "Co(CH2CHCH2)(CO)2 + HCl → CoH(CH2CHCH2)Cl(CO)2", "note": "Its own record has doubts.", "ωB97M-V": 33.0, "PW6B95-D3(BJ)": 41.2, "PBE0-D3(BJ)": 33.2, "r²SCAN-D4": 12.8}, {"member": "Co(CH2CHCH2)(CO)2 + HI → CoH(CH2CHCH2)I(CO)2", "note": "Its own record has doubts.", "ωB97M-V": -9.0, "PW6B95-D3(BJ)": -6.2, "PBE0-D3(BJ)": -14.8, "r²SCAN-D4": -27.9}, {"member": "Co(CH2CHCH2)(CO)2 + NH3 → CoH(CH2CHCH2)(NH2)(CO)2", "note": "Its own record has doubts.", "ωB97M-V": 141.3, "PW6B95-D3(BJ)": 155.8, "PBE0-D3(BJ)": 149.4, "r²SCAN-D4": 125.5}, {"member": "Co(CH2CHCH2)(CO)2 + Si2H6 → Co(CH2CHCH2)(SiH3)2(CO)2", "note": "Its own record has doubts.", "ωB97M-V": 28.1, "PW6B95-D3(BJ)": 25.7, "PBE0-D3(BJ)": 25.9, "r²SCAN-D4": 22.8}, {"member": "Co(CH2CHCH2)(CO)2 + SiH2Cl2 → Co(CH2CHCH2)(SiH2Cl)Cl(CO)2", "note": "Its own record has doubts.", "ωB97M-V": 50.4, "PW6B95-D3(BJ)": 51.5, "PBE0-D3(BJ)": 47.7, "r²SCAN-D4": 34.9}, {"member": "Co(CH2CHCH2)(CO)2 + SiH4 → CoH(CH2CHCH2)(SiH3)(CO)2", "note": "Its own record has doubts.", "ωB97M-V": -11.2, "PW6B95-D3(BJ)": -1.0, "PBE0-D3(BJ)": -14.1, "r²SCAN-D4": -28.5}], "agreement": {"margin": 4.0, "all methods": {"on_each_member's_sign": {"agree": 10, "disagree": 0, "too_close_to_tell": 1}, "on_each_pair's_order": {"agree": 48, "disagree": 3, "too_close_to_tell": 4}}, "PW6B95-D3(BJ) against ωB97M-V": {"on_each_member's_sign": {"agree": 10, "disagree": 0, "too_close_to_tell": 1}, "on_each_pair's_order": {"agree": 49, "disagree": 1, "too_close_to_tell": 5}, "mean_difference": 7.9, "mean_absolute_difference_as_percent_of_the_mean_size": 13.3, "mean_absolute_difference_in_changes_between_members_as_percent_of_their_mean_size": 14.0}, "PBE0-D3(BJ) against ωB97M-V": {"on_each_member's_sign": {"agree": 11, "disagree": 0}, "on_each_pair's_order": {"agree": 51, "disagree": 0, "too_close_to_tell": 4}, "mean_difference": 0.982, "mean_absolute_difference_as_percent_of_the_mean_size": 6.8, "mean_absolute_difference_in_changes_between_members_as_percent_of_their_mean_size": 9.9}, "r²SCAN-D4 against ωB97M-V": {"on_each_member's_sign": {"agree": 11, "disagree": 0}, "on_each_pair's_order": {"agree": 49, "disagree": 2, "too_close_to_tell": 4}, "mean_difference": -18.8, "mean_absolute_difference_as_percent_of_the_mean_size": 25.5, "mean_absolute_difference_in_changes_between_members_as_percent_of_their_mean_size": 12.8}}}]}